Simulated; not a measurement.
{"formula": "Hf3Au4Si2", "space_group": "P-62m", "property": "Bader charges", "method": {"name": "r²SCAN, with Bader's analysis of the density", "program": "our DFT code", "known_error": "In our tests on over 100 crystals, our DFT code's and VASP's mean charges of an element differed by 0.01 e in the median, and by about 0.3 e at most, in perchlorates, where our DFT code's match a calculation with all the electrons."}, "notes": ["Sites are numbered by element in the order of the structure's list, and are given only where an element's atoms differ by 0.05 e or more.", "A Bader charge is not an oxidation state: in a salt it's usually smaller, and in an alloy it also counts how the atoms share the space.", "Our own script averages the atoms' charges, and gives any maximum of the density on a bond between two like atoms of a non-metal or metalloid to those atoms.", "Electrons between the atoms, as in an electride, count as an atom's unless the density has a maximum there.", "The values leave out spin–orbit coupling."], "values": {"mean_charges_e": {"Hf": 1.74, "Au": -1.1, "Si": -0.4}, "charges_of_unlike_sites_e": {"Au1": -0.81, "Au2": -1.2}, "mean_basin_volumes_Å3": {"Hf": 14.1, "Au": 21.1, "Si": 16.4}}, "structure": {"cell": {"a": 6.73, "c": 4.066}, "sites": [["Hf", "3f", 0.4132, 0, 0], ["Au", "1a", 0, 0, 0], ["Au", "3g", 0.7217, 0, 0.5], ["Si", "2d", "1/3", "2/3", 0.5]], "relaxed_in": "r²SCAN", "starting_structure": "a guess, made by putting other elements into another crystal's structure, and relaxing or resizing it with learned potentials"}, "ground_state": {"method": "r²SCAN", "program": "our DFT code", "energy_above_hull_meV_per_atom": 52, "magnetic_order": "none"}, "run_times": {"this_property": ["Our DFT code, r²SCAN single point with Bader charges (9 atoms, 768 k-points): 45 s on 4 vCPUs (AMD EPYC)."]}}